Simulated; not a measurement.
{"property": "nucleation of a metal on a surface: a small cluster, flat against heaped", "metal": "Sn", "atoms": 4, "substrate": "monolayer h-BN", "series": ["Sn clusters on monolayer h-BN, by the number of atoms", "Clusters of 4 atoms on monolayer h-BN, by the metal", "Clusters of 4 Sn atoms, by the substrate"], "slab": "It's one free-standing layer. Its cell has 50 atoms.", "method": "Plane-wave PAW DFT, with a dipole correction, a 2×2 k-mesh and 0.03 eV of Gaussian smearing, from which the energies are extrapolated to none. r²SCAN+rVV10 (cutoff 510 eV) chose the structures. PBEsol (510 eV) and rev-vdW-DF2 (510 eV) relaxed those again wherever they give a value, with no wider search. Each of these has its own lattice constant. HSE06+D3(BJ) (510 eV) gives single points on r²SCAN+rVV10's structures. In the DFT code each final energy had a search for lower electronic states with collinear spins, which doesn't try every magnetic order. There is no spin–orbit, zero-point or thermal term, and no vibrations were calculated. The free atom is in each method's lowest state, which needn't be the real atom's.", "search": "The learned potentials PET-MAD-S v1.6.0 and PET-OMat-S v1.0.0 (with D3) and a third one relaxed 450 random, grown and altered starts, and any that split or came within 4.3 Å of its periodic image was dropped. r²SCAN+rVV10 at 450 eV on a 1×1 k-mesh shifted off Γ began to relax 14 of their low structures, and went on with 7, of which 3 had the full settings. A potential also chose some of the relaxations' steps, but every structure here ends on DFT's own forces (at most 0.06 eV/Å, or 0.08 in the other relaxed methods).", "definitions": "A cluster is heaped if an atom sits on top of others, or stands over 1.2 Å above one and clearly further from the slab, so an upright one counts. Any other is called flat, and can be tilted, puckered or even three-dimensional. Either may be a saddle. One under which a bond of the slab has parted counts apart, as reacted. Reactions, alloying and defects weren't searched for. But for their difference, the energies are of the lower of flat and heaped, and a positive binding is a gain.", "known_errors": "This method missed our own marks against measurements. In r²SCAN+rVV10, dimers' binding on metals had a median error of 47% (0.09 eV; always guessing the measured median gives 34%), too strong in 6 of 14, with the right sign in 10 of 11 changes over 0.1 eV. Lone atoms' binding, nearly all on metals, had a median error of 26% (0.53 eV; always guessing the measured median gives 15%), too strong in 21 of 26, with the right sign in 48 of 62 changes over 0.1 eV. Whether the flat cluster of six is the lower gave the observed wetting in 50 of 59 pairs, and wrongly said 'wets' in 9 and 'does not wet' in 0, while guessing that metals alone are wetted gets 50. No nitride, silica or passivated face was among these. A search of twice the effort from another seed, on 25 random pairs of this sort, ended over 0.1 eV lower for 8 of 129 structures and as much higher for 1 (by at most 1.2 eV, or 11% of that one's binding against free atoms). It found 6 forms that the first hadn't, and missed 3. With a denser mesh (and a metal one layer thicker) or a wider sheet, the binding per atom of 12 clusters of four against free atoms moved by at most 0.09 eV (2%). Heaped less flat moved by at most 0.11 eV (10% of its mean size), but for one case whose new search missed the lowest heap, by 2.0 eV.", "doubts": ["Some of these results are doubtful; see the notes after them."], "energies_eV": {"heaped less flat, for the whole cluster (positive if flat is lower)": {"r²SCAN+rVV10": 0.39, "PBEsol": 0.19, "rev-vdW-DF2": 0.34, "HSE06+D3(BJ)": 0.5}, "binding per atom, against lone adatoms": {"r²SCAN+rVV10": 1.91, "PBEsol": 2.09, "rev-vdW-DF2": 1.95, "HSE06+D3(BJ)": 1.92}, "binding of the last atom, against a lone adatom": {"r²SCAN+rVV10": 3.19, "PBEsol": 3.51, "rev-vdW-DF2": 3.25}, "binding per atom, against free atoms": {"r²SCAN+rVV10": 2.46, "PBEsol": 2.58, "rev-vdW-DF2": 2.47, "HSE06+D3(BJ)": 2.51}, "binding against two clusters, of 2 and 2 atoms": {"r²SCAN+rVV10": 3.96, "PBEsol": 4.3, "rev-vdW-DF2": 3.87, "HSE06+D3(BJ)": 3.93}}, "agreement_on_the_sign": {"heaped less flat, for the whole cluster (positive if flat is lower)": "all 4 DFT methods agree", "binding per atom, against lone adatoms": "all 4 DFT methods agree"}, "structures_in_r²SCAN+rVV10": {"surface_cell_ang": [[12.5, 0.0], [6.25, 10.82]], "flat": {"shape": "planar", "raised_atoms": 0, "distances_between_neighbours_ang": [2.82, 2.82, 2.82, 2.83, 2.97], "each_atom's_nearest_in_the_slab_ang": ["N 3.39", "N 3.48", "N 3.51", "N 3.37"], "heights_over_the_clean_slab's_highest_atom_but_H_ang": [3.38, 3.43, 3.46, 3.36], "largest_move_of_a_slab_atom_but_H_ang": 0.04, "bader_charge_e": 0.07, "atoms'_Hirshfeld_moments_muB": [0.0, 0.0, 0.0, 0.0], "moment_of_the_cell_muB": 0.0, "highest_filled_and_lowest_empty_level_on_the_mesh_from_the_vacuum_eV": [-5.09, -3.61], "binding_within_the_cluster_lifted_off_and_frozen_eV": 9.11, "binding_of_that_frozen_cluster_to_the_slab_eV": 0.75, "distance_to_its_periodic_image_ang": 8.7, "atoms_from_its_middle_ang": ["Sn 0.00 -2.40 -0.03", "Sn 1.48 0.00 0.03", "Sn -1.48 0.00 0.05", "Sn 0.00 2.40 -0.05"], "nearest_slab_atoms_ang": ["N 0.00 2.16 -3.41", "N 0.00 -2.17 -3.41", "N 1.25 -0.01 -3.45", "N -1.25 -0.01 -3.45", "B 0.00 3.60 -3.41", "B 1.25 -2.90 -3.42", "B -1.25 -2.90 -3.42", "B 2.50 -0.73 -3.43", "B -2.50 -0.73 -3.43", "B 1.25 1.43 -3.43", "B -1.25 1.43 -3.43", "B 0.00 -0.73 -3.44"]}, "heaped": {"shape": "planar", "raised_atoms": 2, "distances_between_neighbours_ang": [2.82, 2.83, 2.83, 2.83, 2.97], "each_atom's_nearest_in_the_slab_ang": ["B 3.78", "B 3.69", "B 6.16", "B 6.10"], "heights_over_the_clean_slab's_highest_atom_but_H_ang": [3.56, 3.6, 6.09, 6.06], "largest_move_of_a_slab_atom_but_H_ang": 0.06, "bader_charge_e": 0.05, "atoms'_Hirshfeld_moments_muB": [0.0, 0.0, 0.0, 0.0], "moment_of_the_cell_muB": 0.0, "highest_filled_and_lowest_empty_level_on_the_mesh_from_the_vacuum_eV": [-5.12, -3.89], "binding_within_the_cluster_lifted_off_and_frozen_eV": 9.11, "binding_of_that_frozen_cluster_to_the_slab_eV": 0.36, "distance_to_its_periodic_image_ang": 8.7, "atoms_from_its_middle_ang": ["Sn 0.15 0.76 -1.27", "Sn -0.89 -1.87 -1.23", "Sn -0.15 -0.76 1.27", "Sn 0.89 1.86 1.23"], "nearest_slab_atoms_ang": ["B -1.22 -2.51 -4.85", "N 0.03 -1.78 -4.86", "B 0.03 -0.34 -4.88", "N 1.28 0.38 -4.87", "N -1.22 0.38 -4.89", "B 1.28 1.82 -4.85", "N -2.47 -1.78 -4.85", "B -1.22 1.82 -4.86", "N 0.03 2.54 -4.86", "N -1.22 -3.95 -4.84"]}}, "states_in_HSE06+D3(BJ)": {"flat": {"moment_of_the_cell_muB": 0.0, "highest_filled_and_lowest_empty_level_on_the_mesh_from_the_vacuum_eV": [-5.28, -3.39]}, "heaped": {"moment_of_the_cell_muB": 0.0, "highest_filled_and_lowest_empty_level_on_the_mesh_from_the_vacuum_eV": [-5.34, -3.66]}, "clean slab": {"band_edges_from_the_vacuum_on_a_3x3_mesh_through_Gamma_eV": [-6.57, -0.9]}, "D3's_part_of_heaped_less_flat_which_can_jump_with_coordination_eV": 0.5}, "beyond_DFT": "RPA single points on r²SCAN+rVV10's structures put the heaped cluster +0.28 eV from the flat one. They take PBEsol's orbitals without spin, a cutoff of 570 eV, a screening cutoff of 300 eV and the same k-mesh, and their convergence in those wasn't tested.", "lone_adatom": {"binding_against_the_free_atom_eV": {"r²SCAN+rVV10": 0.55, "PBEsol": 0.49, "rev-vdW-DF2": 0.52, "HSE06+D3(BJ)": 0.59}, "in_r²SCAN+rVV10": {"each_atom's_nearest_in_the_slab_ang": ["N 2.64"], "heights_over_the_clean_slab's_highest_atom_but_H_ang": [2.83], "largest_move_of_a_slab_atom_but_H_ang": 0.19, "bader_charge_e": 0.03, "atoms'_Hirshfeld_moments_muB": [1.7], "moment_of_the_cell_muB": 2.0, "highest_filled_and_lowest_empty_level_on_the_mesh_from_the_vacuum_eV": [-4.13, -2.49]}}, "free_atom's_unpaired_electrons": {"r²SCAN+rVV10": 2.0, "PBEsol": 2.0, "rev-vdW-DF2": 2.0, "HSE06+D3(BJ)": 2.0}, "clean_slab_in_r²SCAN+rVV10": {"band_edges_from_the_vacuum_on_a_3x3_mesh_through_Gamma_eV": [-6.04, -0.84]}, "other_runs": "Those of the lone adatom, the clean slab and the other references are in this pair's record of two atoms, and each smaller cluster's in its own.", "notes_on_the_results": {"doubts": ["The program questioned the state or energy of the free atom in PBEsol (fractionally_occupied_shell) and the free atom in rev-vdW-DF2 (fractionally_occupied_shell)."]}, "run_times": ["relaxations with a learned potential, and not DFT, 5 runs (54 atoms): 1 to 20 s each on one shared H100.", "search for a cluster's structures on the learned potential PET-MAD-S v1.6.0 (54 atoms): 238 s on 8 vCPUs (AMD EPYC).", "search for a cluster's structures on the learned potential PET-OMat-S v1.0.0 (54 atoms): 382 s on 8 vCPUs (AMD EPYC).", "r²SCAN+rVV10 points of a first look at a cluster, in the DFT code, 3 runs (54 atoms): 36 to 123 s each on 8 vCPUs (AMD EPYC, Intel Xeon).", "r²SCAN+rVV10 points of a first look at a cluster (first steps chosen on PET-MAD-S v1.6.0, corrected to them), in the DFT code, 5 runs (54 atoms): 45 to 141 s each on 8 vCPUs (AMD EPYC, AMD EPYC 9755).", "r²SCAN+rVV10 points of a first look at a cluster (first steps chosen on PET-OMat-S v1.0.0, corrected to them), in the DFT code, 6 runs (54 atoms): 55 to 180 s each on 8 vCPUs (AMD EPYC, AMD EPYC 9755, Intel Xeon).", "r²SCAN+rVV10 points that relax a cluster (first steps chosen on PET-MAD-S v1.6.0, corrected to them), in the DFT code, 2 runs (54 atoms): 58 to 102 s each on 8 vCPUs (AMD EPYC, AMD EPYC 9755).", "r²SCAN+rVV10 points that relax a cluster (first steps chosen on PET-OMat-S v1.0.0, corrected to them), in the DFT code, 2 runs (54 atoms): 25 to 230 s each on 8 vCPUs (AMD EPYC).", "r²SCAN+rVV10 points that relax a cluster, with the search for lower states (first steps chosen on PET-MAD-S v1.6.0, corrected to them), in the DFT code, 2 runs (54 atoms): 129 to 145 s each on 16 vCPUs (Intel Xeon, Intel Xeon 6975P-C).", "r²SCAN+rVV10 points that relax a cluster, with the search for lower states, in the DFT code (54 atoms): 135 s on 16 vCPUs (AMD EPYC 9755).", "PBEsol points that relax a cluster, with the search for lower states (first steps chosen on PET-MAD-S v1.6.0, corrected to them), in the DFT code (54 atoms): 80 s on 16 vCPUs (AMD EPYC 9755).", "rev-vdW-DF2 points that relax a cluster, with the search for lower states (first steps chosen on PET-MAD-S v1.6.0, corrected to them), in the DFT code (54 atoms): 220 s on 16 vCPUs (Intel Xeon).", "HSE06+D3(BJ) single point of a cluster on its slab, with the search for lower states, in the DFT code, 2 runs (54 atoms): 240 to 340 s each on 32 vCPUs (AMD EPYC, AMD EPYC 9755).", "r²SCAN+rVV10 single points of a cluster lifted off its slab, with the search for lower states, in the DFT code, 2 runs (4 atoms): 95 to 115 s each on 8 vCPUs (AMD EPYC 9755).", "PBEsol points that relax a cluster, with the search for lower states, in the DFT code (54 atoms): 24 s on 16 vCPUs (AMD EPYC).", "rev-vdW-DF2 points that relax a cluster, with the search for lower states, in the DFT code (54 atoms): 71 s on 16 vCPUs (AMD EPYC).", "RPA single points on PBEsol's orbitals in the DFT code (54 atoms): 548 s on one H100."]}